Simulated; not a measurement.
{"material": "amorphous Si₆₅Al₂₉Ti₆ oxide", "family": "silicate, aluminate and oxynitride glasses", "design": {"Al": 29, "Mg": 0, "Sr": 0, "La": 0, "Y": 0, "Sc": 0, "Ta": 0, "Ti": 6, "nitrogen": 0}, "nominal_atomic_percent": {"Si": 22.77, "Al": 10.16, "Ti": 2.1, "O": 64.97}, "method": "One small cell of this glass, which a learned potential quenched from the melt. r²SCAN in the DFT code relaxed the atoms without spin, in a cell whose volume the potential had set, and HSE06 was run on the result. A gap lies between a cell's highest filled and lowest empty levels at Γ, so tail and defect states count. The formation energy is from the elements' crystals and O₂ and N₂ molecules, with no correction. The quench is many orders of magnitude faster than any real melt's, and the glass has no hydrogen or pores, so a deposited film may be denser or lighter. This composition may crystallise or unmix when it is really melted.", "check_against_measurements": "None of these values has been checked against measurements.", "atoms_in_the_cell": {"Al": 8, "O": 52, "Si": 18, "Ti": 2}, "shows_crystalline_order": false, "formation_energy_ev_per_atom": -2.976, "r2scan_gap_ev": 3.479, "hse06_gap_ev": 4.837, "relaxation": {"converged": true, "steps": 7, "energy_change_ev": -0.096, "largest_force_left_ev_per_angstrom": 0.04}, "structure_from_the_learned_potential": {"cubic_cell_side_angstrom": 10.5, "positions_angstrom": {"Al": [[8.935, 3.103, 6.575], [5.811, 2.605, 7.776], [0.819, 6.321, 6.963], [9.731, 3.712, 1.171], [2.864, 3.871, 7.919], [0.44, 8.417, 5.382], [5.002, 0.107, 9.564], [8.035, 1.868, 2.236]], "O": [[1.622, 5.69, 3.957], [8.382, 5.811, 9.824], [9.491, 1.53, 6.267], [5.49, 2.819, 4.513], [1.097, 8.827, 3.865], [8.227, 10.382, 7.951], [7.923, 3.46, 1.115], [7.857, 0.158, 2.513], [8.375, 8.45, 9.756], [8.174, 5.847, 3.674], [1.622, 2.65, 7.965], [6.093, 2.089, 1.603], [0.081, 6.117, 8.436], [2.795, 0.358, 8.083], [10.304, 6.723, 5.535], [6.649, 10.478, 10.044], [5.245, 10.333, 2.646], [5.182, 0.844, 7.793], [3.686, 1.875, 2.911], [4.375, 9.03, 9.4], [2.742, 5.025, 1.598], [10.372, 4.174, 10.191], [4.421, 3.48, 7.291], [0.036, 4.855, 2.332], [6.203, 7.079, 9.092], [4.16, 0.93, 0.37], [6.381, 2.853, 9.422], [3.988, 9.264, 6.325], [8.956, 4.049, 7.975], [0.315, 0.214, 8.037], [3.6, 1.266, 5.573], [3.078, 4.439, 9.532], [1.269, 7.249, 1.788], [9.705, 4.072, 5.32], [7.042, 7.114, 1.125], [0.553, 9.925, 1.518], [6.609, 0.474, 4.851], [4.042, 6.648, 0.005], [1.747, 7.853, 6.563], [5.208, 4.383, 0.748], [7.974, 2.549, 3.847], [9.905, 1.969, 1.658], [3.19, 3.821, 4.625], [9.184, 0.357, 10.372], [6.809, 8.533, 3.757], [9.76, 9.408, 6.039], [1.195, 1.215, 10.217], [3.895, 7.027, 7.847], [2.057, 5.069, 6.603], [3.68, 6.629, 5.296], [9.452, 8.035, 2.549], [7.123, 2.657, 6.459]], "Si": [[3.95, 2.405, 4.44], [6.661, 10.113, 3.442], [0.005, 0.713, 0.698], [4.71, 1.145, 1.849], [6.866, 2.094, 4.902], [7.504, 7.125, 10.056], [9.596, 5.01, 9.07], [8.079, 10.038, 9.529], [0.486, 8.576, 2.407], [6.376, 3.293, 0.455], [3.772, 5.081, 0.301], [3.878, 0.317, 6.875], [1.482, 5.724, 2.282], [1.463, 1.191, 8.589], [3.414, 7.75, 6.497], [4.628, 7.481, 9.248], [2.763, 5.278, 5.102], [9.552, 0.139, 7.028]], "Ti": [[9.83, 5.397, 4.251], [7.786, 7.372, 2.757]]}}, "structure_relaxed_by_dft": {"cubic_cell_side_angstrom": 10.5, "positions_angstrom": {"Al": [[8.917, 3.104, 6.56], [5.792, 2.602, 7.789], [0.817, 6.339, 6.972], [9.738, 3.697, 1.147], [2.843, 3.844, 7.926], [0.468, 8.432, 5.371], [5.014, 0.088, 9.576], [8.028, 1.865, 2.243]], "O": [[1.619, 5.689, 3.942], [8.374, 5.777, 9.83], [9.457, 1.532, 6.226], [5.484, 2.817, 4.494], [1.182, 8.817, 3.869], [8.222, 10.371, 7.928], [7.931, 3.455, 1.118], [7.85, 0.161, 2.522], [8.42, 8.421, 9.722], [8.188, 5.846, 3.726], [1.56, 2.671, 7.97], [6.094, 2.092, 1.608], [0.086, 6.115, 8.448], [2.763, 0.394, 8.044], [10.311, 6.744, 5.545], [6.654, 10.399, 10.038], [5.244, 10.356, 2.661], [5.172, 0.834, 7.806], [3.673, 1.893, 2.894], [4.333, 9.035, 9.396], [2.729, 5.009, 1.577], [10.382, 4.151, 10.169], [4.393, 3.45, 7.302], [0.023, 4.849, 2.323], [6.198, 7.101, 9.175], [4.172, 0.934, 0.368], [6.379, 2.846, 9.43], [3.985, 9.274, 6.319], [8.96, 4.045, 7.96], [0.272, 0.241, 8.027], [3.597, 1.266, 5.557], [3.077, 4.417, 9.53], [1.248, 7.228, 1.778], [9.719, 4.105, 5.324], [7.155, 7.132, 1.171], [0.536, 9.903, 1.527], [6.619, 0.486, 4.857], [3.998, 6.658, 10.493], [1.759, 7.867, 6.589], [5.215, 4.412, 0.723], [7.968, 2.564, 3.851], [9.902, 1.954, 1.639], [3.192, 3.829, 4.624], [9.183, 0.333, 10.352], [6.81, 8.543, 3.772], [9.775, 9.431, 5.992], [1.19, 1.202, 10.208], [3.952, 7.028, 7.831], [2.043, 5.078, 6.593], [3.667, 6.634, 5.292], [9.494, 8.037, 2.68], [7.105, 2.671, 6.456]], "Si": [[3.946, 2.403, 4.426], [6.656, 10.121, 3.453], [0.001, 0.686, 0.681], [4.704, 1.151, 1.85], [6.86, 2.1, 4.903], [7.535, 7.122, 10.08], [9.593, 5.006, 9.062], [8.088, 10.001, 9.501], [0.522, 8.565, 2.433], [6.372, 3.296, 0.464], [3.766, 5.085, 0.281], [3.872, 0.33, 6.87], [1.474, 5.705, 2.27], [1.433, 1.198, 8.576], [3.427, 7.76, 6.501], [4.626, 7.496, 9.259], [2.755, 5.283, 5.099], [9.532, 0.145, 6.997]], "Ti": [[9.846, 5.42, 4.26], [7.823, 7.392, 2.817]]}}, "run_times": ["a learned potential's quench at 7 K/ps in LAMMPS, 4 melts to a run, 4 runs (397 to 402 atoms): 3,678 to 3,863 s each on 4 vCPUs (AMD EPYC).", "a learned potential's quench of 6 small cells in LAMMPS (80 atoms): 198 s on 4 vCPUs (AMD EPYC).", "r²SCAN relaxation, 6 runs (80 atoms): 28 to 82 s each on 16 vCPUs (AMD EPYC, Intel Xeon).", "r²SCAN single point, 6 runs (80 atoms): 6 to 51 s each on 16 vCPUs (AMD EPYC, Intel Xeon).", "HSE06 single point, 6 runs (80 atoms): 12 to 36 s each on 16 vCPUs (AMD EPYC, Intel Xeon)."]}